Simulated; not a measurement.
{"material": "P2₁/m TiS₃(001) on F-43m SiC(110)", "family": "junctions of semiconductors and insulators", "design": {"substrate": "SiC", "film": "TiS3", "fit": 1}, "method": "One abrupt interface between two stoichiometric slabs in vacuum, at 0 K, with the film strained to the substrate. Indices are on the axes of each space group's standard setting. Each crystal was relaxed beforehand in r²SCAN+rVV10 in VASP. The learned potential PET-MAD ranked its faces and endings, and with D3 chose the arrangement, and but for magnetic metals and some other magnets set the film's thinning and inner displacements and each slab's far face, which DFT holds as they are. r²SCAN+rVV10 in our DFT code (PAW, 480 eV, dipole correction) relaxed up to 6 Å on each side of the interface, and the same atoms of each slab alone, for up to three pairs of endings. The values are those of the pair with the highest work of separation less the cost of its two cuts, which is the potential's less what the bare slabs gain in DFT. Band edges are those of the unstrained bulk crystals in HSE06, plus any spin–orbit shift from r²SCAN in VASP, lined up by the atoms' potentials in each slab's middle, and followed to the interface along any field there.", "check_against_measurements": {"summary": "The valence offsets were compared with published measurements on 103 pairs, whatever face was measured, and the conduction offsets on 40, many of them derived from measured gaps. They were 0.91 and 0.93 eV off (root mean square). Half of the valence offsets were within 0.38 eV, but 19 missed by over 1 eV, and the worst by 3.9 eV. Sorted afterwards, those with a face that is said to be made neutral by a partly filled plane, or with a warning of a field, did no better than predicting no change, and those with a gap of over 6 eV were about 1.2 eV off. The work and the dipole are unchecked. About a fifth of the library was added after this comparison: most of its magnets, ordered alloys and semimetals, every crystal of over 24 atoms, and those with Pr, Nd or a noble gas.", "properties": {"valence offset": {"bar": "missed, with a mean error in a change of 0.92 eV, against a bar of 0.35 and 1.76 for predicting no change", "least_change_taken_as_resolved": "0.95 eV"}, "conduction offset": {"bar": "missed, with a mean error in a change of 0.70 eV, against a bar of 0.35 and 1.42 for predicting no change", "least_change_taken_as_resolved": "0.95 eV"}}}, "known_limit": "Our DFT code often warns that a k-mesh, which is shifted off Γ, lacks the crystal's symmetry. For 107 bulk crystals with that warning, the HSE06 gaps were within 0.1 eV of VASP's. Its effect on the slabs is untested.", "warnings": ["Nothing tests how far the two crystals would react in time, or whether this interface could be grown. Other faces, endings or oxygen contents can give very different values."], "caution": "Some of these results are doubtful; see the notes after them.", "substrate": {"formula": "SiC", "space_group": "F-43m", "lattice_lengths_A": [4.35, 4.35, 4.35], "face": "(110)", "cells_in_the_ending": 1, "outer_planes_before_relaxing": "SiC, SiC at 1.5 Å", "on_the_relaxed_bare_face": "each element's outermost atom lies at a depth of 0.0 Å for C and 0.2 Å for Si", "hse06_gap_eV": 2.22, "r2scan_rvv10_gap_without_spin_orbit_coupling_eV": 1.68, "spin_orbit_coupling_included": false, "bare_ionisation_energy_eV": 6.72, "bare_electron_affinity_eV": 4.49}, "film": {"formula": "TiS3", "space_group": "P2_1/m", "lattice_lengths_A": [4.988, 3.403, 8.81], "face": "(001)", "cells_in_the_ending": 1, "outer_planes_before_relaxing": "S₂, Ti at 1.5 Å, S at 2.4 Å", "on_the_relaxed_bare_face": "each element's outermost atom lies at a depth of 0.0 Å for S and 1.5 Å for Ti", "note": "The lattice lengths are the unstrained crystal's, and the bare levels the strained film's.", "hse06_gap_eV": 1.09, "r2scan_rvv10_gap_without_spin_orbit_coupling_eV": 0.49, "spin_orbit_coupling_included": false, "bare_ionisation_energy_eV": 5.97, "bare_electron_affinity_eV": 4.88}, "fit": "3 cells of TiS₃(001) on 4 of SiC(110), with [1-10] along [1-10], in 53.5 Å² and 168 atoms; the film is strained by +4.4% and +0.7% in the plane and −1.4% along its normal", "values": {"valence_offset_eV": 0.91, "conduction_offset_eV": -0.23, "work_of_separation_J_per_m2": 0.95, "shortest_distance_across_A": 1.83, "interface_dipole_eV": 0.15, "alignment": "straddling (type I), with the lower conduction edge in TiS₃ and the higher valence edge in TiS₃"}, "standard_errors": {}, "definitions": {"valence_offset_eV": "The film's valence edge less the substrate's.", "conduction_offset_eV": "The film's conduction edge less the substrate's.", "work_of_separation_J_per_m2": "The energy to part the interface into two relaxed slabs, with the film still strained.", "shortest_distance_across_A": "The shortest distance between an atom of the substrate and one of the film.", "interface_dipole_eV": "How far joining raises the film's levels against the substrate's, from where a common vacuum level puts them."}, "search": ["the learned potential PET-MAD, with D3's dispersion, relaxed 32 placings, and has a work of separation of 1.06 J/m² for this one", "SiC ends, before relaxing and in one cell of its face, in SiC, SiC at 1.5 Å", "TiS₃ ends, before relaxing and in one cell of its face, in S₂, Ti at 1.5 Å, S at 2.4 Å"], "other_endings": [], "bonding": "shortest distance across 1.83 Å (S–C, the film's atom first); contacts within 1.17 times their covalent radii and 0.7 Å of both atoms' shortest: S–C 3.7 per nm² at 1.83–1.84 Å, S–Si 7.5 per nm² at 2.19–2.33 Å", "structure": {"cell_A": [[6.152, 0.0, 0.0], [0.0, 8.701, 0.0], [0.0, 0.0, 56.0]], "symbols": "Si C Si C Si C Si C Si C Si C Si C Si C Si C Si C Si C Si C Si C Si C Si C Si C Si C Si C Si C Si C Si C Si C Si C Si C Si C Si C Si C Si C Si C Si C Si C Si C Si C Si C Si C Si C Si C Si C Si C Si C Si C Si C Si C Si C Si C Si C Si C Si C S S Ti S S Ti S S S S Ti S S Ti S S S S Ti S S Ti S S S S Ti S S Ti S S S S Ti S S Ti S S S S Ti S S Ti S S S S Ti S S Ti S S S S Ti S S Ti S S S S Ti S S Ti S S", "substrate_atoms": 96, "positions_from_the_learned_potential_A": [[1.53, 1.95, 7.44], [6.15, 1.13, 7.21], [6.15, 0.0, 8.68], [1.54, 3.29, 8.71], [1.54, 2.17, 10.28], [6.15, 1.08, 10.26], [6.15, 0.0, 11.8], [1.54, 3.27, 11.8], [1.54, 2.18, 13.34], [0.0, 1.09, 13.34], [0.0, 0.0, 14.87], [1.54, 3.26, 14.87], [1.54, 2.18, 16.41], [0.0, 1.09, 16.41], [0.0, 0.0, 17.95], [1.54, 3.26, 17.95], [1.54, 2.18, 19.49], [0.0, 1.09, 19.5], [6.15, 0.0, 21.03], [1.53, 3.27, 21.05], [1.54, 2.17, 22.58], [0.02, 1.1, 22.61], [6.09, 8.59, 24.04], [1.56, 3.35, 24.13], [1.53, 6.3, 7.44], [6.15, 5.48, 7.21], [6.15, 4.35, 8.68], [1.54, 7.64, 8.71], [1.54, 6.52, 10.28], [6.15, 5.43, 10.26], [6.15, 4.35, 11.8], [1.54, 7.62, 11.8], [1.54, 6.53, 13.34], [0.0, 5.44, 13.34], [0.0, 4.35, 14.87], [1.54, 7.61, 14.87], [1.54, 6.53, 16.41], [0.0, 5.44, 16.41], [0.0, 4.35, 17.95], [1.54, 7.61, 17.95], [1.54, 6.52, 19.49], [0.0, 5.44, 19.5], [6.14, 4.35, 21.03], [1.53, 7.62, 21.04], [1.54, 6.5, 22.55], [0.0, 5.45, 22.61], [6.04, 4.25, 24.06], [1.57, 7.64, 24.09], [4.61, 1.95, 7.44], [3.07, 1.13, 7.21], [3.08, 0.0, 8.68], [4.61, 3.29, 8.71], [4.61, 2.17, 10.28], [3.07, 1.08, 10.26], [3.08, 0.0, 11.8], [4.61, 3.27, 11.8], [4.61, 2.18, 13.34], [3.08, 1.09, 13.34], [3.08, 0.0, 14.87], [4.61, 3.26, 14.87], [4.61, 2.18, 16.41], [3.08, 1.09, 16.41], [3.08, 0.0, 17.95], [4.61, 3.26, 17.95], [4.62, 2.17, 19.47], [3.07, 1.09, 19.48], [3.08, 8.7, 21.0], [4.62, 3.25, 20.99], [4.61, 2.17, 22.55], [3.06, 1.11, 22.53], [3.14, 8.66, 23.96], [4.57, 3.27, 23.95], [4.61, 6.3, 7.44], [3.07, 5.48, 7.21], [3.08, 4.35, 8.68], [4.61, 7.64, 8.71], [4.61, 6.52, 10.28], [3.07, 5.43, 10.26], [3.08, 4.35, 11.8], [4.61, 7.62, 11.8], [4.61, 6.53, 13.34], [3.08, 5.44, 13.34], [3.08, 4.35, 14.87], [4.61, 7.61, 14.87], [4.61, 6.53, 16.41], [3.08, 5.44, 16.41], [3.08, 4.35, 17.95], [4.61, 7.61, 17.95], [4.62, 6.53, 19.47], [3.07, 5.44, 19.48], [3.08, 4.34, 21.0], [4.62, 7.62, 20.99], [4.61, 6.54, 22.55], [3.07, 5.47, 22.52], [3.17, 4.33, 23.96], [4.58, 7.66, 23.95], [5.12, 7.17, 48.79], [2.66, 0.19, 48.79], [2.87, 2.23, 47.33], [4.92, 0.77, 46.42], [1.85, 0.78, 45.61], [3.9, 8.02, 44.7], [4.1, 1.38, 43.25], [5.74, 0.18, 43.22], [1.96, 0.72, 40.19], [3.6, 8.22, 40.18], [3.8, 1.57, 38.72], [5.86, 0.11, 37.82], [2.78, 0.12, 36.98], [4.83, 7.36, 36.08], [5.03, 0.72, 34.63], [2.57, 2.42, 34.6], [2.9, 0.06, 31.58], [4.54, 7.56, 31.56], [4.74, 0.91, 30.1], [2.67, 2.39, 29.11], [3.69, 8.12, 28.33], [1.62, 0.78, 27.6], [5.9, 0.3, 26.18], [3.24, 1.27, 25.83], [1.02, 1.37, 48.79], [4.71, 3.09, 48.79], [4.92, 5.13, 47.33], [0.82, 3.67, 46.42], [3.9, 3.68, 45.61], [5.95, 2.22, 44.7], [6.15, 4.28, 43.25], [1.64, 3.08, 43.22], [4.01, 3.62, 40.19], [5.65, 2.42, 40.18], [5.85, 4.47, 38.72], [1.75, 3.01, 37.82], [4.83, 3.02, 36.98], [0.73, 1.56, 36.08], [0.93, 3.62, 34.63], [4.62, 5.32, 34.6], [4.95, 2.96, 31.58], [0.44, 1.76, 31.56], [0.64, 3.81, 30.1], [4.77, 5.36, 29.2], [5.73, 2.37, 28.38], [3.76, 4.01, 27.61], [1.77, 2.77, 25.85], [5.75, 4.68, 26.21], [3.07, 4.27, 48.79], [0.61, 5.99, 48.79], [0.82, 8.03, 47.33], [2.87, 6.57, 46.42], [5.95, 6.58, 45.61], [1.85, 5.12, 44.7], [2.05, 7.18, 43.25], [3.69, 5.98, 43.22], [6.07, 6.52, 40.19], [1.55, 5.32, 40.18], [1.75, 7.37, 38.72], [3.81, 5.91, 37.82], [0.73, 5.92, 36.98], [2.78, 4.46, 36.08], [2.98, 6.52, 34.63], [0.52, 8.22, 34.6], [0.85, 5.86, 31.58], [2.49, 4.66, 31.56], [2.69, 6.71, 30.1], [0.64, 8.08, 29.23], [1.68, 5.27, 28.37], [5.82, 6.82, 27.4], [3.38, 5.65, 25.79], [1.63, 6.94, 25.76]], "relaxed_positions_A": [[1.53, 1.95, 7.44], [6.15, 1.13, 7.21], [6.15, 0.0, 8.68], [1.54, 3.29, 8.71], [1.54, 2.17, 10.28], [6.15, 1.08, 10.26], [6.15, 0.0, 11.8], [1.54, 3.27, 11.8], [1.54, 2.18, 13.34], [0.0, 1.09, 13.34], [0.0, 0.0, 14.87], [1.54, 3.26, 14.87], [1.54, 2.18, 16.41], [0.0, 1.09, 16.41], [0.0, 0.0, 17.95], [1.54, 3.26, 17.95], [1.54, 2.18, 19.5], [0.0, 1.09, 19.5], [6.15, -0.0, 21.04], [1.53, 3.27, 21.05], [1.54, 2.17, 22.59], [0.02, 1.1, 22.62], [6.07, 8.57, 24.06], [1.58, 3.36, 24.16], [1.53, 6.3, 7.44], [6.15, 5.48, 7.21], [6.15, 4.35, 8.68], [1.54, 7.64, 8.71], [1.54, 6.52, 10.28], [6.15, 5.43, 10.26], [6.15, 4.35, 11.8], [1.54, 7.62, 11.8], [1.54, 6.53, 13.34], [0.0, 5.44, 13.34], [0.0, 4.35, 14.87], [1.54, 7.61, 14.87], [1.54, 6.53, 16.41], [0.0, 5.44, 16.41], [0.0, 4.35, 17.95], [1.54, 7.61, 17.95], [1.54, 6.53, 19.5], [0.0, 5.44, 19.5], [6.14, 4.35, 21.04], [1.54, 7.61, 21.06], [1.54, 6.5, 22.59], [0.0, 5.44, 22.62], [6.05, 4.24, 24.07], [1.56, 7.65, 24.14], [4.61, 1.95, 7.44], [3.07, 1.13, 7.21], [3.08, 0.0, 8.68], [4.61, 3.29, 8.71], [4.61, 2.17, 10.28], [3.07, 1.08, 10.26], [3.08, 0.0, 11.8], [4.61, 3.27, 11.8], [4.61, 2.18, 13.34], [3.08, 1.09, 13.34], [3.08, 0.0, 14.87], [4.61, 3.26, 14.87], [4.61, 2.18, 16.41], [3.08, 1.09, 16.41], [3.08, 0.0, 17.95], [4.61, 3.26, 17.95], [4.62, 2.17, 19.48], [3.07, 1.09, 19.49], [3.08, 8.69, 21.02], [4.62, 3.25, 21.0], [4.61, 2.17, 22.56], [3.06, 1.11, 22.55], [3.13, 8.67, 24.0], [4.59, 3.24, 23.98], [4.61, 6.3, 7.44], [3.07, 5.48, 7.21], [3.08, 4.35, 8.68], [4.61, 7.64, 8.71], [4.61, 6.52, 10.28], [3.07, 5.43, 10.26], [3.08, 4.35, 11.8], [4.61, 7.62, 11.8], [4.61, 6.53, 13.34], [3.08, 5.44, 13.34], [3.08, 4.35, 14.87], [4.61, 7.61, 14.87], [4.61, 6.53, 16.41], [3.08, 5.44, 16.41], [3.08, 4.35, 17.95], [4.61, 7.61, 17.95], [4.62, 6.53, 19.48], [3.08, 5.44, 19.49], [3.08, 4.34, 21.02], [4.62, 7.61, 21.0], [4.6, 6.54, 22.56], [3.07, 5.45, 22.54], [3.19, 4.33, 24.0], [4.56, 7.64, 23.96], [5.09, 7.04, 48.84], [2.63, 0.05, 48.85], [2.83, 2.1, 47.38], [4.89, 0.64, 46.48], [1.81, 0.64, 45.66], [3.86, 7.89, 44.76], [4.06, 1.24, 43.3], [5.7, 0.05, 43.27], [1.93, 0.59, 40.25], [3.57, 8.09, 40.23], [3.77, 1.44, 38.77], [5.82, -0.02, 37.87], [2.75, -0.02, 37.04], [4.8, 7.23, 36.14], [5.0, 0.58, 34.68], [2.54, 2.29, 34.65], [2.86, -0.07, 31.63], [4.5, 7.43, 31.61], [4.7, 0.77, 30.15], [2.62, 2.22, 29.12], [3.68, 7.98, 28.39], [1.55, 0.53, 27.54], [5.81, 0.2, 26.21], [3.29, 1.28, 25.89], [0.99, 1.24, 48.84], [4.68, 2.95, 48.85], [4.89, 5.0, 47.38], [0.79, 3.54, 46.48], [3.86, 3.54, 45.66], [5.92, 2.09, 44.76], [6.12, 4.14, 43.3], [1.6, 2.95, 43.27], [3.98, 3.49, 40.25], [5.62, 2.29, 40.23], [5.82, 4.34, 38.77], [1.72, 2.88, 37.87], [4.8, 2.88, 37.04], [0.7, 1.43, 36.14], [0.9, 3.48, 34.68], [4.59, 5.19, 34.65], [4.92, 2.83, 31.63], [0.4, 1.63, 31.61], [0.6, 3.67, 30.15], [4.74, 5.21, 29.27], [5.69, 2.25, 28.42], [3.75, 3.86, 27.65], [1.74, 2.71, 25.87], [5.72, 4.62, 26.22], [3.04, 4.14, 48.84], [0.58, 5.85, 48.85], [0.78, 7.9, 47.38], [2.84, 6.44, 46.48], [5.91, 6.44, 45.66], [1.81, 4.99, 44.76], [2.01, 7.04, 43.3], [3.65, 5.85, 43.27], [6.03, 6.39, 40.25], [1.52, 5.19, 40.23], [1.72, 7.24, 38.77], [3.77, 5.78, 37.87], [0.7, 5.78, 37.04], [2.75, 4.33, 36.14], [2.95, 6.38, 34.68], [0.49, 8.09, 34.65], [0.81, 5.73, 31.63], [2.45, 4.53, 31.61], [2.65, 6.57, 30.15], [0.61, 7.98, 29.31], [1.65, 5.14, 28.42], [5.76, 6.73, 27.45], [3.51, 5.65, 25.9], [1.64, 6.99, 25.86]], "largest_force_eV_per_A": 0.042}, "notes_on_the_results": {"warnings": ["The joined cell has next to no gap in r²SCAN, so the offsets depend on how the states there are filled.", "The crystals have begun to react or mix, and the values include that. These atoms have lost at least half of their shortest bonds to their own crystal, and are bonded to the other: 1 S of TiS₃ (from S to Si)."]}, "run_times": ["structure search with the learned potential PET-MAD and D3 (168 atoms): 352 s on 16 vCPUs (Intel Xeon).", "r²SCAN+rVV10 potentials and edges of a bulk crystal in our DFT code, 2 runs (2 to 8 atoms): 4 to 6 s each on 16 vCPUs (AMD EPYC, Intel Xeon).", "HSE06 band edges of a bulk crystal in our DFT code, 2 runs (2 to 8 atoms): 6 to 8 s each on 16 vCPUs (AMD EPYC, Intel Xeon).", "r²SCAN+rVV10 relaxation of a slab in our DFT code, 3 runs (72 to 168 atoms): 54 to 754 s each on 16 vCPUs (AMD EPYC, Intel Xeon).", "r²SCAN+rVV10 single point of a slab in our DFT code, 3 runs (72 to 168 atoms): 39 to 322 s each on 16 vCPUs (AMD EPYC, Intel Xeon)."]}